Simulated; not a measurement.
{"formula": "BaNb3S6", "space_group": "P6_3/mcm", "property": "Bader charges", "method": {"name": "r²SCAN, with Bader's analysis of the density", "program": "our DFT code", "known_error": "In our tests on over 100 crystals, our DFT code's and VASP's mean charges of an element differed by 0.01 e in the median, and by about 0.3 e at most, in perchlorates, where our DFT code's match a calculation with all the electrons."}, "notes": ["A Bader charge is not an oxidation state: in a salt it's usually smaller, and in an alloy it also counts how the atoms share the space.", "Our own script averages the atoms' charges, and gives any maximum of the density on a bond between two like atoms of a non-metal or metalloid to those atoms.", "Electrons between the atoms, as in an electride, count as an atom's unless the density has a maximum there."], "structure": {"cell": {"a": 5.856, "c": 15.876}, "sites": [["Ba", "2b", 0, 0, 0], ["Nb", "2a", 0, 0, 0.25], ["Nb", "4c", "1/3", "2/3", 0.25], ["S", "12k", 0.3361, 0, 0.1528]], "relaxed_in": "r²SCAN", "starting_structure": "a guess, made by putting other elements into another crystal's structure, and relaxing or resizing it with learned potentials"}, "values": {"mean_charges_e": {"Ba": 1.55, "Nb": 1.62, "S": -1.07}, "mean_basin_volumes_Å3": {"Ba": 30.1, "Nb": 13.2, "S": 26.0}}, "ground_state": {"method": "r²SCAN", "program": "our DFT code", "energy_above_hull_meV_per_atom": 0, "magnetic_order": "none"}, "notes_on_the_results": {"notes": ["The basins leave out 4% of the cell, where the density is under 0.001 electrons per bohr³."]}, "run_times": {"this_property": ["Our DFT code, r²SCAN single point with Bader charges (20 atoms, 324 k-points): 14 s on 16 vCPUs (AMD EPYC)."]}}